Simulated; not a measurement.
{"formula": "NiAuAs2", "space_group": "P-3m1", "property": "Bader charges", "method": {"name": "r²SCAN, with Bader's analysis of the density", "program": "our DFT code", "known_error": "In our tests on over 100 crystals, our DFT code's and VASP's mean charges of an element differed by 0.01 e in the median, and by about 0.3 e at most, in perchlorates, where our DFT code's match a calculation with all the electrons."}, "notes": ["A Bader charge is not an oxidation state: in a salt it's usually smaller, and in an alloy it also counts how the atoms share the space.", "Our own script averages the atoms' charges, and gives any maximum of the density on a bond between two like atoms of a non-metal or metalloid to those atoms.", "Electrons between the atoms, as in an electride, count as an atom's unless the density has a maximum there.", "The values leave out spin–orbit coupling."], "values": {"mean_charges_e": {"Ni": 0.13, "Au": -0.15, "As": 0.01}, "mean_basin_volumes_Å3": {"Ni": 11.0, "Au": 20.8, "As": 18.1}}, "structure": {"cell": {"a": 3.842, "c": 5.323}, "sites": [["Ni", "1a", 0, 0, 0], ["Au", "1b", 0, 0, 0.5], ["As", "2d", "1/3", "2/3", 0.1915]], "relaxed_in": "r²SCAN", "starting_structure": "a guess, made by putting other elements into a structure that a learned potential had relaxed, and scaling its cell"}, "ground_state": {"method": "r²SCAN", "program": "our DFT code", "energy_above_hull_meV_per_atom": 129, "magnetic_order": "none"}, "run_times": {"this_property": ["Our DFT code, r²SCAN single point with Bader charges (4 atoms, 3,757 k-points): 22 s on 4 vCPUs (AMD EPYC)."]}}